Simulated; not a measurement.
{"series": "Thermal ALD on tetragonal MoSi₂(110) with Si2H6", "what_changes": "the metal's precursor", "about": "These values are gathered from the members' own records, and the series may have further members that aren't given here. A pair of members is compared in the methods that have both. The methods disagree on it if two put it in opposite orders, each by more than any stated margin, and it's otherwise too close to tell if one is within that margin. Signs are counted likewise. A percentage is null where the mean size is within the margin. Agreement between methods doesn't show that they're right.", "quantities": [{"quantity": "the lowest temperature at which the film grows, limited or not, in K", "methods_and_checks": ["Our own mean-field simulations of thermal ALD on one face of the film, every 25 °C from 50 to 650 °C, with rate constants from plane-wave DFT: rev-vdW-DF2's structures and vibrations, and each functional's single points. Doses are 10 Pa of the precursor for 2 s and 100 Pa of each co-reactant for 10 s. optB88-vdW is close kin to rev-vdW-DF2, and RPBE has no dispersion, which can give a molecule a false barrier to landing. The model has only the film's own surface and buries free carbon only where a quantity says so, so it can miss the decomposition that ends a real window. It assumes that by-products never return, so that an uphill cycle can run, that a dose of Si or B limits itself, and that just one layer of a compound film can react in a cycle, and mixes freely. It also assumes that H and a co-reactant's own species don't crowd the precursor's, though in DFT's layers they do. Many windows rest on that, so a note gives rev-vdW-DF2's value with shared crowding where it differs. Each cycle has its own list of steps, whose choice can change a carbon-bearing precursor's growth hundreds of times, and decide whether there is any. A full layer can jam, since a step's products need their whole size in it, which can give a false lack of growth. Growth can be very sensitive to those sizes: making one residue 7% smaller cut one cycle's a hundredfold, and giving fragments that differ only in H their own sizes, in place of one, moved some onsets by over 200 K, in several functionals alike. Growth counts as the film's where it's near its composition, the precursor doesn't go on depositing with its residues, and no one foreign solid stays favoured, with over one atom a nm² of its foreign elements on the face, through all the doses (in unlimited growth, the precursor's) of the last cycle, or of most of the last ones where they swing. One usually is after some dose, so a real film may be impure. Growth doesn't count as self-limited where a longer dose of the precursor, or of a co-reactant with Al or Zn, was found to raise the deposit steeply, to several layers. All four functionals put every checked deposition from a halide, a carbonyl or RuO4 too far uphill, by about half of its enthalpy's mean size, so a lack of growth, or etching, may be false even where they agree. This model missed our pass mark against published processes (70% of each outcome right, and temperatures within 50 K, better than guessing their median and 75% in order). So did an earlier version, whose cases guided its changes. It ran at its own doses, on flat faces, and is fitted to no case, but wasn't built blind to any. Growth counted, self-limited or not, at any temperature that the paper tried, unless one foreign solid stayed favoured. The figures are rev-vdW-DF2's. Its new cases are too few for a pass. Of 6 processes that grew the metal, it grew it in 3, but all of those are just old cases with one more dose. In 6 that grew an oxide or a nitride, it grew no metal, but nothing else either. For 7 precursors, its temperatures of decomposition were a mean 219 K from the published ones (42% of the absolute temperature; +162 K with its sign), or 120 K (23%; +40 K) if their carbon can become graphite, against 85 K for guessing their median. Many of the published ones are only upper bounds, and one is disputed. On the old cases, which are no test of the changes, it grew the metal in 19 of the 24 that did (RPBE in 4, and rev-vdW-DF2 in 2 if every adsorbate crowds every other), and wrongly in 3 of the 11 that didn't. It was off by 78 K (16%; +58 K) in 18 lowest reported temperatures of growth, against 47 K for guessing, and by 267 K (50%; +255 K) in 8 of decomposition, or 126 K (24%; +37 K) with graphite, against 86 K. Temperatures outside 50 to 650 °C count as those ends, and without graphite 9 of the 15 precursors didn't decompose below 650 °C. Most of the processes that grew the metal burn the ligands of Ru, Rh or Ir, and none confirms the model's growth from a chloride, or of a silicide or an aluminide. The model also missed our pass mark on published processes for Co, Cu, Ni, Pt, W and four nitrides, with no silicide or aluminide among them. They were listed beforehand, but the model was then changed after runs on closely related cycles, and a few weren't calculated. In rev-vdW-DF2 it grew the metal in 13 of 15 that did (7 if every adsorbate crowds every other, and 4 in RPBE), though two of those were only a Cu precursor's own decomposition. The count stayed at 13 until more of nitrogen's steps were added, which made it 14, but that came after these results had been seen, so the gain is no test. It grew the metal in just 2 of 12 more that had been set aside as poorer tests. It grew a conducting nitride in 2 of 10 that did, and only from 450 °C. Of 28 that gave an oxide, another nitride or nothing, it wrongly grew the conductor in 11 (4 with that crowding), and nothing in 14. With O₂ or O₃ as the only co-reactant, all 12 processes of Co, Cu, Ni and W really gave oxides, but it gave the metal in 7. It was off by a mean 122 K (23% of the absolute temperature; +89 K with its sign) in 11 lowest reported temperatures of growth, most of all on the nitrides, against 79 K for guessing their median. In 11 temperatures of decomposition, many only bounds and none on Cu or Ni, it was off by 264 K (51%; +264 K), or 135 K (26%; +84 K) with graphite, against 66 K. Those figures count as 650 °C the 2 that didn't grow below that, and the 7 that didn't decompose (1 with graphite)."], "members": [{"member": "Mo((CH3)3CN)2(N(CH3)2)2", "note": "None up to 923 K in rev-vdW-DF2, r²SCAN+rVV10, optB88-vdW and RPBE. Any metal from the precursor by itself grows at this compound face's rates, though it would soon cover the face, so such growth may be false. The precursor's carbon has no sink in the model's main runs, so any that stays shuts the face, and limits the growth by assumption. A lack of deposition by the precursor alone, or a window's upper end, is therefore no sign that it's stable. In the other limit, if its carbon can also become graphite with no barrier, which may be too easy, the precursor alone first goes on depositing at 400 °C in rev-vdW-DF2. Only bare C atoms and chains become graphite, so any other fragments can jam the face, and delay that by over 100 K. Near or below the simulated amounts of N*, DFT's layers rebuild the face or react, so their saturation is unsure, and a real face may go on reacting."}, {"member": "Mo(C6H6)2", "note": "None up to 923 K in rev-vdW-DF2, r²SCAN+rVV10, optB88-vdW and RPBE. The precursor's carbon has no sink in the model's main runs, so any that stays shuts the face, and limits the growth by assumption. A lack of deposition by the precursor alone, or a window's upper end, is therefore no sign that it's stable. In the other limit, if its carbon can also become graphite with no barrier, which may be too easy, the precursor alone first goes on depositing at 475 °C in rev-vdW-DF2. Only bare C atoms and chains become graphite, so any other fragments can jam the face, and delay that by over 100 K."}, {"member": "Mo(CO)6", "note": "None up to 923 K in rev-vdW-DF2, r²SCAN+rVV10, optB88-vdW and RPBE. The cycles already deposit from 498 K in rev-vdW-DF2 (solid C), 523 K in r²SCAN+rVV10 (solid C) and 498 K in optB88-vdW (solid C), and only the favouring of that solid keeps this from counting. How much of it would form wasn't calculated. Any metal from the precursor by itself grows at this compound face's rates, though it would soon cover the face, so such growth may be false. The precursor's carbon has no sink in the model's main runs, so any that stays shuts the face, and limits the growth by assumption. A lack of deposition by the precursor alone, or a window's upper end, is therefore no sign that it's stable. Only bare C atoms and chains become graphite, so any other fragments can jam the face, and delay that by over 100 K. Growth counts as self-limited at 400 °C in r²SCAN+rVV10, though it's unlimited at a lower temperature. Only thresholds tell the two apart, so it may still rise in step with the dose. In rev-vdW-DF2 at 400 °C a dose converts or removes nearly all of the main solid in the one layer within reach, so with a deeper reach it might go on."}, {"member": "Mo(N(CH3)2)4", "note": "None up to 923 K in rev-vdW-DF2, r²SCAN+rVV10, optB88-vdW and RPBE. The cycles already deposit from 498 K in rev-vdW-DF2 (solid C), 523 K in r²SCAN+rVV10 (solid C) and 473 K in optB88-vdW (solid C), and only the favouring of that solid keeps this from counting. How much of it would form wasn't calculated. Any metal from the precursor by itself grows at this compound face's rates, though it would soon cover the face, so such growth may be false. The precursor's carbon has no sink in the model's main runs, so any that stays shuts the face, and limits the growth by assumption. A lack of deposition by the precursor alone, or a window's upper end, is therefore no sign that it's stable. Only bare C atoms and chains become graphite, so any other fragments can jam the face, and delay that by over 100 K. Growth counts as self-limited at 375 °C in r²SCAN+rVV10, though it's unlimited at a lower temperature. Only thresholds tell the two apart, so it may still rise in step with the dose."}, {"member": "Mo(PF3)6", "note": "None up to 923 K in rev-vdW-DF2, r²SCAN+rVV10, optB88-vdW and RPBE."}, {"member": "MoBr4", "note": "With shared crowding, 648 K. Any metal from the precursor by itself grows at this compound face's rates, though it would soon cover the face, so such growth may be false. That rate is an upper bound, and the pressure can be several powers of ten off, so any etching, onset or end of growth there is unsure. Such swings need the model's uniform layer, and may not be real. In rev-vdW-DF2 at 375 to 400 °C a dose converts or removes nearly all of the main solid in the one layer within reach, so with a deeper reach it might go on.", "rev-vdW-DF2": 623.0, "r²SCAN+rVV10": 673.0, "optB88-vdW": 573.0, "RPBE": 473.0}, {"member": "MoCl4", "note": "With shared crowding, 523 K. That rate is an upper bound, and the pressure can be several powers of ten off, so any etching, onset or end of growth there is unsure.", "rev-vdW-DF2": 473.0, "r²SCAN+rVV10": 523.0, "optB88-vdW": 448.0, "RPBE": 423.0}, {"member": "MoCl5", "note": "None up to 923 K in RPBE. With shared crowding, 473 K. At 375 °C rev-vdW-DF2 favours solid MoCl2 after MoCl5, by 0.45 eV an atom. The model keeps such atoms on top, for another dose to remove, so a real film may be less pure, or that solid. MoCl4 leaves as fast as its vapour pressure in the model allows at 50 to 75 °C in optB88-vdW. That rate is an upper bound, and the pressure can be several powers of ten off, so any etching, onset or end of growth there is unsure. Up to 400 °C the film is etched as MoCl4 in only some functionals (375 to 400 °C in RPBE), so that may be their error. In rev-vdW-DF2 at 100 to 400 °C a dose converts or removes nearly all of the main solid in the one layer within reach, so with a deeper reach it might go on.", "rev-vdW-DF2": 598.0, "r²SCAN+rVV10": 748.0, "optB88-vdW": 573.0}, {"member": "MoF5", "note": "Any metal from the precursor by itself grows at this compound face's rates, though it would soon cover the face, so such growth may be false. That rate is an upper bound, and the pressure can be several powers of ten off, so any etching, onset or end of growth there is unsure.", "rev-vdW-DF2": 373.0, "r²SCAN+rVV10": 423.0, "optB88-vdW": 348.0, "RPBE": 398.0}, {"member": "MoF6", "note": "With shared crowding, 373 K. The model keeps such atoms on top, for another dose to remove, so a real film may be less pure, or that solid. That rate is an upper bound, and the pressure can be several powers of ten off, so any etching, onset or end of growth there is unsure. In rev-vdW-DF2 at 100 to 400 °C a dose converts or removes nearly all of the main solid in the one layer within reach, so with a deeper reach it might go on. Near or below the simulated amounts of F*, DFT's layers rebuild the face or react, so their saturation is unsure, and a real face may go on reacting.", "rev-vdW-DF2": 348.0, "r²SCAN+rVV10": 523.0, "optB88-vdW": 348.0, "RPBE": 398.0}, {"member": "MoH2Cp2", "note": "None up to 923 K in rev-vdW-DF2, r²SCAN+rVV10, optB88-vdW and RPBE. As the precursor lands, a ligand already lets go of much of its hold on the metal, so its binding includes that, and its first barriers aren't those of the whole molecule. Whether a search finds such a form is partly chance, and can make similar precursors' binding differ by over 2 eV. The precursor's carbon has no sink in the model's main runs, so any that stays shuts the face, and limits the growth by assumption. A lack of deposition by the precursor alone, or a window's upper end, is therefore no sign that it's stable. In the other limit, if its carbon can also become graphite with no barrier, which may be too easy, the precursor alone first goes on depositing at 575 °C in rev-vdW-DF2. Only bare C atoms and chains become graphite, so any other fragments can jam the face, and delay that by over 100 K."}, {"member": "MoI4", "note": "With shared crowding, 723 K. Any metal from the precursor by itself grows at this compound face's rates, though it would soon cover the face, so such growth may be false. MoI3 leaves as fast as its vapour pressure in the model allows at 400 to 475 °C in rev-vdW-DF2; 425 to 575 °C in r²SCAN+rVV10; 425 to 500 °C in optB88-vdW. That rate is an upper bound, and the pressure can be several powers of ten off, so any etching, onset or end of growth there is unsure. In rev-vdW-DF2 MoI4's dose is over 10,000 times its vapour pressure at 50 to 75 °C, so it would probably just condense there. The model doesn't let it, so any growth there may be false.", "rev-vdW-DF2": 623.0, "r²SCAN+rVV10": 698.0, "optB88-vdW": 573.0, "RPBE": 523.0}, {"member": "MoO2Br2", "note": "None up to 923 K in rev-vdW-DF2, r²SCAN+rVV10 and optB88-vdW. The cycles already deposit from 848 K in rev-vdW-DF2 (solid SiO2), 848 K in optB88-vdW (solid SiO2) and 723 K in RPBE (solid SiO2), and only the favouring of that solid keeps this from counting. How much of it would form wasn't calculated. MoO2Br or SiO leaves as fast as its vapour pressure in the model allows at 550 to 650 °C in rev-vdW-DF2; 500 and 550 to 650 °C in optB88-vdW; 425 to 550 °C in RPBE. That rate is an upper bound, and the pressure can be several powers of ten off, so any etching, onset or end of growth there is unsure.", "RPBE": 773.0}, {"member": "MoO2Cl2", "note": "None up to 923 K in rev-vdW-DF2, r²SCAN+rVV10 and optB88-vdW. The cycles already deposit from 848 K in rev-vdW-DF2 (solid SiO2), 848 K in optB88-vdW (solid SiO2) and 723 K in RPBE (solid SiO2), and only the favouring of that solid keeps this from counting. How much of it would form wasn't calculated. SiO leaves as fast as its vapour pressure in the model allows at 550 to 650 °C in rev-vdW-DF2; 550 to 650 °C in optB88-vdW; 425 to 550 °C in RPBE. That rate is an upper bound, and the pressure can be several powers of ten off, so any etching, onset or end of growth there is unsure.", "RPBE": 773.0}, {"member": "MoOCl4", "note": "None up to 923 K in r²SCAN+rVV10 and RPBE. With shared crowding, 923 K. At 575 °C rev-vdW-DF2 favours solid MoO2 after MoOCl4, by 0.57 eV an atom; and SiO2 after Si2H6, by 1.14 eV an atom. The model keeps such atoms on top, for another dose to remove, so a real film may be less pure, or that solid. MoOCl3 or SiO leaves as fast as its vapour pressure in the model allows at 550 to 650 °C in rev-vdW-DF2; 50 and 550 to 650 °C in optB88-vdW; 425 to 525 °C in RPBE. That rate is an upper bound, and the pressure can be several powers of ten off, so any etching, onset or end of growth there is unsure.", "rev-vdW-DF2": 848.0, "optB88-vdW": 823.0}], "agreement": {"all methods but RPBE": {"on_each_member's_sign": {"agree": 7, "disagree": 0}, "on_each_pair's_order": {"agree": 16, "disagree": 0, "too_close_to_tell": 5}}, "all methods": {"on_each_member's_sign": {"agree": 7, "disagree": 0}, "on_each_pair's_order": {"agree": 15, "disagree": 0, "too_close_to_tell": 6}}, "optB88-vdW against rev-vdW-DF2": {"on_each_member's_sign": {"agree": 7, "disagree": 0}, "on_each_pair's_order": {"agree": 17, "disagree": 0, "too_close_to_tell": 4}, "mean_difference": -28.6, "mean_absolute_difference_as_percent_of_the_mean_size": 5.1, "mean_absolute_difference_in_changes_between_members_as_percent_of_their_mean_size": 9.3}, "r²SCAN+rVV10 against rev-vdW-DF2": {"on_each_member's_sign": {"agree": 6, "disagree": 0}, "on_each_pair's_order": {"agree": 10, "disagree": 0, "too_close_to_tell": 5}, "mean_difference": 91.7, "mean_absolute_difference_as_percent_of_the_mean_size": 18.1, "mean_absolute_difference_in_changes_between_members_as_percent_of_their_mean_size": 42.2}, "RPBE against rev-vdW-DF2": {"on_each_member's_sign": {"agree": 5, "disagree": 0}, "on_each_pair's_order": {"agree": 6, "disagree": 0, "too_close_to_tell": 4}, "mean_difference": -45.0, "mean_absolute_difference_as_percent_of_the_mean_size": 15.4, "mean_absolute_difference_in_changes_between_members_as_percent_of_their_mean_size": 65.6}}}, {"quantity": "the lowest temperature at which the precursor by itself goes on depositing its metal, or a carbide, nitride, oxide or phosphide of it, in K", "methods_and_checks": ["Our own mean-field simulations of thermal ALD on one face of the film, every 25 °C from 50 to 650 °C, with rate constants from plane-wave DFT: rev-vdW-DF2's structures and vibrations, and each functional's single points. Doses are 10 Pa of the precursor for 2 s and 100 Pa of each co-reactant for 10 s. optB88-vdW is close kin to rev-vdW-DF2, and RPBE has no dispersion, which can give a molecule a false barrier to landing. The model has only the film's own surface and buries free carbon only where a quantity says so, so it can miss the decomposition that ends a real window. It assumes that by-products never return, so that an uphill cycle can run, that a dose of Si or B limits itself, and that just one layer of a compound film can react in a cycle, and mixes freely. It also assumes that H and a co-reactant's own species don't crowd the precursor's, though in DFT's layers they do. Many windows rest on that, so a note gives rev-vdW-DF2's value with shared crowding where it differs. Each cycle has its own list of steps, whose choice can change a carbon-bearing precursor's growth hundreds of times, and decide whether there is any. A full layer can jam, since a step's products need their whole size in it, which can give a false lack of growth. Growth can be very sensitive to those sizes: making one residue 7% smaller cut one cycle's a hundredfold, and giving fragments that differ only in H their own sizes, in place of one, moved some onsets by over 200 K, in several functionals alike. Growth counts as the film's where it's near its composition, the precursor doesn't go on depositing with its residues, and no one foreign solid stays favoured, with over one atom a nm² of its foreign elements on the face, through all the doses (in unlimited growth, the precursor's) of the last cycle, or of most of the last ones where they swing. One usually is after some dose, so a real film may be impure. Growth doesn't count as self-limited where a longer dose of the precursor, or of a co-reactant with Al or Zn, was found to raise the deposit steeply, to several layers. All four functionals put every checked deposition from a halide, a carbonyl or RuO4 too far uphill, by about half of its enthalpy's mean size, so a lack of growth, or etching, may be false even where they agree. This model missed our pass mark against published processes (70% of each outcome right, and temperatures within 50 K, better than guessing their median and 75% in order). So did an earlier version, whose cases guided its changes. It ran at its own doses, on flat faces, and is fitted to no case, but wasn't built blind to any. Growth counted, self-limited or not, at any temperature that the paper tried, unless one foreign solid stayed favoured. The figures are rev-vdW-DF2's. Its new cases are too few for a pass. Of 6 processes that grew the metal, it grew it in 3, but all of those are just old cases with one more dose. In 6 that grew an oxide or a nitride, it grew no metal, but nothing else either. For 7 precursors, its temperatures of decomposition were a mean 219 K from the published ones (42% of the absolute temperature; +162 K with its sign), or 120 K (23%; +40 K) if their carbon can become graphite, against 85 K for guessing their median. Many of the published ones are only upper bounds, and one is disputed. On the old cases, which are no test of the changes, it grew the metal in 19 of the 24 that did (RPBE in 4, and rev-vdW-DF2 in 2 if every adsorbate crowds every other), and wrongly in 3 of the 11 that didn't. It was off by 78 K (16%; +58 K) in 18 lowest reported temperatures of growth, against 47 K for guessing, and by 267 K (50%; +255 K) in 8 of decomposition, or 126 K (24%; +37 K) with graphite, against 86 K. Temperatures outside 50 to 650 °C count as those ends, and without graphite 9 of the 15 precursors didn't decompose below 650 °C. Most of the processes that grew the metal burn the ligands of Ru, Rh or Ir, and none confirms the model's growth from a chloride, or of a silicide or an aluminide. The model also missed our pass mark on published processes for Co, Cu, Ni, Pt, W and four nitrides, with no silicide or aluminide among them. They were listed beforehand, but the model was then changed after runs on closely related cycles, and a few weren't calculated. In rev-vdW-DF2 it grew the metal in 13 of 15 that did (7 if every adsorbate crowds every other, and 4 in RPBE), though two of those were only a Cu precursor's own decomposition. The count stayed at 13 until more of nitrogen's steps were added, which made it 14, but that came after these results had been seen, so the gain is no test. It grew the metal in just 2 of 12 more that had been set aside as poorer tests. It grew a conducting nitride in 2 of 10 that did, and only from 450 °C. Of 28 that gave an oxide, another nitride or nothing, it wrongly grew the conductor in 11 (4 with that crowding), and nothing in 14. With O₂ or O₃ as the only co-reactant, all 12 processes of Co, Cu, Ni and W really gave oxides, but it gave the metal in 7. It was off by a mean 122 K (23% of the absolute temperature; +89 K with its sign) in 11 lowest reported temperatures of growth, most of all on the nitrides, against 79 K for guessing their median. In 11 temperatures of decomposition, many only bounds and none on Cu or Ni, it was off by 264 K (51%; +264 K), or 135 K (26%; +84 K) with graphite, against 66 K. Those figures count as 650 °C the 2 that didn't grow below that, and the 7 that didn't decompose (1 with graphite)."], "members": [{"member": "Mo((CH3)3CN)2(N(CH3)2)2", "note": "No temperature can be given in rev-vdW-DF2, r²SCAN+rVV10 and RPBE. With shared crowding, 923 K. Any metal from the precursor by itself grows at this compound face's rates, though it would soon cover the face, so such growth may be false. The precursor's carbon has no sink in the model's main runs, so any that stays shuts the face, and limits the growth by assumption. A lack of deposition by the precursor alone, or a window's upper end, is therefore no sign that it's stable. In the other limit, if its carbon can also become graphite with no barrier, which may be too easy, the precursor alone first goes on depositing at 400 °C in rev-vdW-DF2. Only bare C atoms and chains become graphite, so any other fragments can jam the face, and delay that by over 100 K. Near or below the simulated amounts of N*, DFT's layers rebuild the face or react, so their saturation is unsure, and a real face may go on reacting.", "optB88-vdW": 898.0}, {"member": "Mo(C6H6)2", "note": "No temperature can be given in rev-vdW-DF2, r²SCAN+rVV10, optB88-vdW and RPBE. The precursor's carbon has no sink in the model's main runs, so any that stays shuts the face, and limits the growth by assumption. A lack of deposition by the precursor alone, or a window's upper end, is therefore no sign that it's stable. In the other limit, if its carbon can also become graphite with no barrier, which may be too easy, the precursor alone first goes on depositing at 475 °C in rev-vdW-DF2. Only bare C atoms and chains become graphite, so any other fragments can jam the face, and delay that by over 100 K."}, {"member": "Mo(CO)6", "note": "No temperature can be given in RPBE. Any metal from the precursor by itself grows at this compound face's rates, though it would soon cover the face, so such growth may be false. The precursor's carbon has no sink in the model's main runs, so any that stays shuts the face, and limits the growth by assumption. A lack of deposition by the precursor alone, or a window's upper end, is therefore no sign that it's stable. Only bare C atoms and chains become graphite, so any other fragments can jam the face, and delay that by over 100 K.", "rev-vdW-DF2": 498.0, "r²SCAN+rVV10": 523.0, "optB88-vdW": 498.0}, {"member": "Mo(N(CH3)2)4", "note": "No temperature can be given in RPBE. Any metal from the precursor by itself grows at this compound face's rates, though it would soon cover the face, so such growth may be false. The precursor's carbon has no sink in the model's main runs, so any that stays shuts the face, and limits the growth by assumption. A lack of deposition by the precursor alone, or a window's upper end, is therefore no sign that it's stable. Only bare C atoms and chains become graphite, so any other fragments can jam the face, and delay that by over 100 K.", "rev-vdW-DF2": 498.0, "r²SCAN+rVV10": 523.0, "optB88-vdW": 473.0}, {"member": "Mo(PF3)6", "note": "None up to 923 K in rev-vdW-DF2, r²SCAN+rVV10, optB88-vdW and RPBE."}, {"member": "MoBr4", "note": "None up to 923 K in r²SCAN+rVV10. Any metal from the precursor by itself grows at this compound face's rates, though it would soon cover the face, so such growth may be false. MoBr3 leaves as fast as its vapour pressure in the model allows at 400 °C in r²SCAN+rVV10. That rate is an upper bound, and the pressure can be several powers of ten off, so any etching, onset or end of growth there is unsure.", "rev-vdW-DF2": 798.0, "optB88-vdW": 798.0, "RPBE": 648.0}, {"member": "MoCl4", "note": "None up to 923 K in rev-vdW-DF2, r²SCAN+rVV10, optB88-vdW and RPBE."}, {"member": "MoCl5", "note": "None up to 923 K in rev-vdW-DF2, r²SCAN+rVV10, optB88-vdW and RPBE."}, {"member": "MoF5", "note": "None up to 923 K in r²SCAN+rVV10 and RPBE. Any metal from the precursor by itself grows at this compound face's rates, though it would soon cover the face, so such growth may be false. That rate is an upper bound, and the pressure can be several powers of ten off, so any etching, onset or end of growth there is unsure.", "rev-vdW-DF2": 698.0, "optB88-vdW": 698.0}, {"member": "MoF6", "note": "None up to 923 K in rev-vdW-DF2, r²SCAN+rVV10, optB88-vdW and RPBE. Near or below the simulated amounts of F*, DFT's layers rebuild the face or react, so their saturation is unsure, and a real face may go on reacting."}, {"member": "MoH2Cp2", "note": "No temperature can be given in rev-vdW-DF2, r²SCAN+rVV10, optB88-vdW and RPBE. As the precursor lands, a ligand already lets go of much of its hold on the metal, so its binding includes that, and its first barriers aren't those of the whole molecule. Whether a search finds such a form is partly chance, and can make similar precursors' binding differ by over 2 eV. The precursor's carbon has no sink in the model's main runs, so any that stays shuts the face, and limits the growth by assumption. A lack of deposition by the precursor alone, or a window's upper end, is therefore no sign that it's stable. In the other limit, if its carbon can also become graphite with no barrier, which may be too easy, the precursor alone first goes on depositing at 575 °C in rev-vdW-DF2. Only bare C atoms and chains become graphite, so any other fragments can jam the face, and delay that by over 100 K."}, {"member": "MoI4", "note": "Any metal from the precursor by itself grows at this compound face's rates, though it would soon cover the face, so such growth may be false. MoI3 leaves as fast as its vapour pressure in the model allows at 400 to 475 °C in rev-vdW-DF2; 425 to 575 °C in r²SCAN+rVV10; 425 to 500 °C in optB88-vdW. That rate is an upper bound, and the pressure can be several powers of ten off, so any etching, onset or end of growth there is unsure. In rev-vdW-DF2 MoI4's dose is over 10,000 times its vapour pressure at 50 to 75 °C, so it would probably just condense there. The model doesn't let it, so any growth there may be false.", "rev-vdW-DF2": 648.0, "r²SCAN+rVV10": 748.0, "optB88-vdW": 648.0, "RPBE": 573.0}, {"member": "MoO2Br2", "note": "None up to 923 K in rev-vdW-DF2, r²SCAN+rVV10, optB88-vdW and RPBE. MoO2Br or SiO leaves as fast as its vapour pressure in the model allows at 550 to 575 °C in rev-vdW-DF2; 500 and 575 °C in optB88-vdW; 425 °C in RPBE. That rate is an upper bound, and the pressure can be several powers of ten off, so any etching, onset or end of growth there is unsure."}, {"member": "MoO2Cl2", "note": "None up to 923 K in rev-vdW-DF2, r²SCAN+rVV10, optB88-vdW and RPBE. SiO leaves as fast as its vapour pressure in the model allows at 550 °C in rev-vdW-DF2; 425 °C in RPBE. That rate is an upper bound, and the pressure can be several powers of ten off, so any etching, onset or end of growth there is unsure."}, {"member": "MoOCl4", "note": "None up to 923 K in rev-vdW-DF2, r²SCAN+rVV10, optB88-vdW and RPBE."}], "agreement": {"all methods but RPBE": {"on_each_member's_sign": {"agree": 5, "disagree": 0}, "on_each_pair's_order": {"agree": 9, "disagree": 0, "too_close_to_tell": 1}}, "all methods": {"on_each_member's_sign": {"agree": 5, "disagree": 0}, "on_each_pair's_order": {"agree": 9, "disagree": 0, "too_close_to_tell": 1}}, "rev-vdW-DF2 against optB88-vdW": {"on_each_member's_sign": {"agree": 5, "disagree": 0}, "on_each_pair's_order": {"agree": 9, "disagree": 0, "too_close_to_tell": 1}, "mean_difference": 5.0, "mean_absolute_difference_as_percent_of_the_mean_size": 0.8, "mean_absolute_difference_in_changes_between_members_as_percent_of_their_mean_size": 5.9}, "r²SCAN+rVV10 against optB88-vdW": {"on_each_member's_sign": {"agree": 3, "disagree": 0}, "on_each_pair's_order": {"agree": 2, "disagree": 0, "too_close_to_tell": 1}, "mean_difference": 58.3, "mean_absolute_difference_as_percent_of_the_mean_size": 10.8, "mean_absolute_difference_in_changes_between_members_as_percent_of_their_mean_size": 42.9}, "RPBE against optB88-vdW": {"on_each_member's_sign": {"agree": 2, "disagree": 0}, "on_each_pair's_order": {"agree": 1, "disagree": 0}, "mean_difference": -112.0, "mean_absolute_difference_as_percent_of_the_mean_size": 15.6, "mean_absolute_difference_in_changes_between_members_as_percent_of_their_mean_size": 50.0}}}, {"quantity": "the lowest temperature at which one dose of the precursor by itself leaves a C atom a nm² in broken ligands, in K", "methods_and_checks": ["Our own mean-field simulations of thermal ALD on one face of the film, every 25 °C from 50 to 650 °C, with rate constants from plane-wave DFT: rev-vdW-DF2's structures and vibrations, and each functional's single points. Doses are 10 Pa of the precursor for 2 s and 100 Pa of each co-reactant for 10 s. optB88-vdW is close kin to rev-vdW-DF2, and RPBE has no dispersion, which can give a molecule a false barrier to landing. The model has only the film's own surface and buries free carbon only where a quantity says so, so it can miss the decomposition that ends a real window. It assumes that by-products never return, so that an uphill cycle can run, that a dose of Si or B limits itself, and that just one layer of a compound film can react in a cycle, and mixes freely. It also assumes that H and a co-reactant's own species don't crowd the precursor's, though in DFT's layers they do. Many windows rest on that, so a note gives rev-vdW-DF2's value with shared crowding where it differs. Each cycle has its own list of steps, whose choice can change a carbon-bearing precursor's growth hundreds of times, and decide whether there is any. A full layer can jam, since a step's products need their whole size in it, which can give a false lack of growth. Growth can be very sensitive to those sizes: making one residue 7% smaller cut one cycle's a hundredfold, and giving fragments that differ only in H their own sizes, in place of one, moved some onsets by over 200 K, in several functionals alike. Growth counts as the film's where it's near its composition, the precursor doesn't go on depositing with its residues, and no one foreign solid stays favoured, with over one atom a nm² of its foreign elements on the face, through all the doses (in unlimited growth, the precursor's) of the last cycle, or of most of the last ones where they swing. One usually is after some dose, so a real film may be impure. Growth doesn't count as self-limited where a longer dose of the precursor, or of a co-reactant with Al or Zn, was found to raise the deposit steeply, to several layers. All four functionals put every checked deposition from a halide, a carbonyl or RuO4 too far uphill, by about half of its enthalpy's mean size, so a lack of growth, or etching, may be false even where they agree. This model missed our pass mark against published processes (70% of each outcome right, and temperatures within 50 K, better than guessing their median and 75% in order). So did an earlier version, whose cases guided its changes. It ran at its own doses, on flat faces, and is fitted to no case, but wasn't built blind to any. Growth counted, self-limited or not, at any temperature that the paper tried, unless one foreign solid stayed favoured. The figures are rev-vdW-DF2's. Its new cases are too few for a pass. Of 6 processes that grew the metal, it grew it in 3, but all of those are just old cases with one more dose. In 6 that grew an oxide or a nitride, it grew no metal, but nothing else either. For 7 precursors, its temperatures of decomposition were a mean 219 K from the published ones (42% of the absolute temperature; +162 K with its sign), or 120 K (23%; +40 K) if their carbon can become graphite, against 85 K for guessing their median. Many of the published ones are only upper bounds, and one is disputed. On the old cases, which are no test of the changes, it grew the metal in 19 of the 24 that did (RPBE in 4, and rev-vdW-DF2 in 2 if every adsorbate crowds every other), and wrongly in 3 of the 11 that didn't. It was off by 78 K (16%; +58 K) in 18 lowest reported temperatures of growth, against 47 K for guessing, and by 267 K (50%; +255 K) in 8 of decomposition, or 126 K (24%; +37 K) with graphite, against 86 K. Temperatures outside 50 to 650 °C count as those ends, and without graphite 9 of the 15 precursors didn't decompose below 650 °C. Most of the processes that grew the metal burn the ligands of Ru, Rh or Ir, and none confirms the model's growth from a chloride, or of a silicide or an aluminide. The model also missed our pass mark on published processes for Co, Cu, Ni, Pt, W and four nitrides, with no silicide or aluminide among them. They were listed beforehand, but the model was then changed after runs on closely related cycles, and a few weren't calculated. In rev-vdW-DF2 it grew the metal in 13 of 15 that did (7 if every adsorbate crowds every other, and 4 in RPBE), though two of those were only a Cu precursor's own decomposition. The count stayed at 13 until more of nitrogen's steps were added, which made it 14, but that came after these results had been seen, so the gain is no test. It grew the metal in just 2 of 12 more that had been set aside as poorer tests. It grew a conducting nitride in 2 of 10 that did, and only from 450 °C. Of 28 that gave an oxide, another nitride or nothing, it wrongly grew the conductor in 11 (4 with that crowding), and nothing in 14. With O₂ or O₃ as the only co-reactant, all 12 processes of Co, Cu, Ni and W really gave oxides, but it gave the metal in 7. It was off by a mean 122 K (23% of the absolute temperature; +89 K with its sign) in 11 lowest reported temperatures of growth, most of all on the nitrides, against 79 K for guessing their median. In 11 temperatures of decomposition, many only bounds and none on Cu or Ni, it was off by 264 K (51%; +264 K), or 135 K (26%; +84 K) with graphite, against 66 K. Those figures count as 650 °C the 2 that didn't grow below that, and the 7 that didn't decompose (1 with graphite)."], "members": [{"member": "Mo((CH3)3CN)2(N(CH3)2)2", "note": "None up to 923 K in RPBE. Perhaps lower in rev-vdW-DF2, r²SCAN+rVV10 and optB88-vdW. Any metal from the precursor by itself grows at this compound face's rates, though it would soon cover the face, so such growth may be false. The precursor's carbon has no sink in the model's main runs, so any that stays shuts the face, and limits the growth by assumption. A lack of deposition by the precursor alone, or a window's upper end, is therefore no sign that it's stable. In the other limit, if its carbon can also become graphite with no barrier, which may be too easy, the precursor alone first goes on depositing at 400 °C in rev-vdW-DF2. Only bare C atoms and chains become graphite, so any other fragments can jam the face, and delay that by over 100 K. Near or below the simulated amounts of N*, DFT's layers rebuild the face or react, so their saturation is unsure, and a real face may go on reacting.", "rev-vdW-DF2": 323.0, "r²SCAN+rVV10": 323.0, "optB88-vdW": 323.0}, {"member": "Mo(C6H6)2", "note": "None up to 923 K in RPBE. Perhaps lower in rev-vdW-DF2, r²SCAN+rVV10 and optB88-vdW. The precursor's carbon has no sink in the model's main runs, so any that stays shuts the face, and limits the growth by assumption. A lack of deposition by the precursor alone, or a window's upper end, is therefore no sign that it's stable. In the other limit, if its carbon can also become graphite with no barrier, which may be too easy, the precursor alone first goes on depositing at 475 °C in rev-vdW-DF2. Only bare C atoms and chains become graphite, so any other fragments can jam the face, and delay that by over 100 K.", "rev-vdW-DF2": 323.0, "r²SCAN+rVV10": 323.0, "optB88-vdW": 323.0}, {"member": "Mo(CO)6", "note": "None up to 923 K in RPBE. Any metal from the precursor by itself grows at this compound face's rates, though it would soon cover the face, so such growth may be false. The precursor's carbon has no sink in the model's main runs, so any that stays shuts the face, and limits the growth by assumption. A lack of deposition by the precursor alone, or a window's upper end, is therefore no sign that it's stable. Only bare C atoms and chains become graphite, so any other fragments can jam the face, and delay that by over 100 K.", "rev-vdW-DF2": 748.0, "r²SCAN+rVV10": 748.0, "optB88-vdW": 748.0}, {"member": "Mo(N(CH3)2)4", "note": "None up to 923 K in RPBE. Perhaps lower in rev-vdW-DF2, r²SCAN+rVV10 and optB88-vdW. Any metal from the precursor by itself grows at this compound face's rates, though it would soon cover the face, so such growth may be false. The precursor's carbon has no sink in the model's main runs, so any that stays shuts the face, and limits the growth by assumption. A lack of deposition by the precursor alone, or a window's upper end, is therefore no sign that it's stable. Only bare C atoms and chains become graphite, so any other fragments can jam the face, and delay that by over 100 K.", "rev-vdW-DF2": 323.0, "r²SCAN+rVV10": 323.0, "optB88-vdW": 323.0}, {"member": "MoH2Cp2", "note": "Perhaps lower in rev-vdW-DF2, r²SCAN+rVV10, optB88-vdW and RPBE. As the precursor lands, a ligand already lets go of much of its hold on the metal, so its binding includes that, and its first barriers aren't those of the whole molecule. Whether a search finds such a form is partly chance, and can make similar precursors' binding differ by over 2 eV. The precursor's carbon has no sink in the model's main runs, so any that stays shuts the face, and limits the growth by assumption. A lack of deposition by the precursor alone, or a window's upper end, is therefore no sign that it's stable. In the other limit, if its carbon can also become graphite with no barrier, which may be too easy, the precursor alone first goes on depositing at 575 °C in rev-vdW-DF2. Only bare C atoms and chains become graphite, so any other fragments can jam the face, and delay that by over 100 K.", "rev-vdW-DF2": 323.0, "r²SCAN+rVV10": 323.0, "optB88-vdW": 323.0, "RPBE": 323.0}], "agreement": {"all methods but RPBE": {"on_each_member's_sign": {"agree": 5, "disagree": 0}, "on_each_pair's_order": {"agree": 4, "disagree": 0, "too_close_to_tell": 6}}, "all methods": {"on_each_member's_sign": {"agree": 5, "disagree": 0}, "on_each_pair's_order": {"agree": 4, "disagree": 0, "too_close_to_tell": 6}}, "r²SCAN+rVV10 against rev-vdW-DF2": {"on_each_member's_sign": {"agree": 5, "disagree": 0}, "on_each_pair's_order": {"agree": 4, "disagree": 0, "too_close_to_tell": 6}, "mean_difference": 0.0, "mean_absolute_difference_as_percent_of_the_mean_size": 0.0, "mean_absolute_difference_in_changes_between_members_as_percent_of_their_mean_size": 0.0}, "optB88-vdW against rev-vdW-DF2": {"on_each_member's_sign": {"agree": 5, "disagree": 0}, "on_each_pair's_order": {"agree": 4, "disagree": 0, "too_close_to_tell": 6}, "mean_difference": 0.0, "mean_absolute_difference_as_percent_of_the_mean_size": 0.0, "mean_absolute_difference_in_changes_between_members_as_percent_of_their_mean_size": 0.0}}}, {"quantity": "the lowest temperature at which the precursor by itself goes on depositing if its carbon can also become graphite with no barrier, in K", "methods_and_checks": ["Our own mean-field simulations of thermal ALD on one face of the film, every 25 °C from 50 to 650 °C, with rate constants from plane-wave DFT: rev-vdW-DF2's structures and vibrations, and each functional's single points. Doses are 10 Pa of the precursor for 2 s and 100 Pa of each co-reactant for 10 s. optB88-vdW is close kin to rev-vdW-DF2, and RPBE has no dispersion, which can give a molecule a false barrier to landing. The model has only the film's own surface and buries free carbon only where a quantity says so, so it can miss the decomposition that ends a real window. It assumes that by-products never return, so that an uphill cycle can run, that a dose of Si or B limits itself, and that just one layer of a compound film can react in a cycle, and mixes freely. It also assumes that H and a co-reactant's own species don't crowd the precursor's, though in DFT's layers they do. Many windows rest on that, so a note gives rev-vdW-DF2's value with shared crowding where it differs. Each cycle has its own list of steps, whose choice can change a carbon-bearing precursor's growth hundreds of times, and decide whether there is any. A full layer can jam, since a step's products need their whole size in it, which can give a false lack of growth. Growth can be very sensitive to those sizes: making one residue 7% smaller cut one cycle's a hundredfold, and giving fragments that differ only in H their own sizes, in place of one, moved some onsets by over 200 K, in several functionals alike. Growth counts as the film's where it's near its composition, the precursor doesn't go on depositing with its residues, and no one foreign solid stays favoured, with over one atom a nm² of its foreign elements on the face, through all the doses (in unlimited growth, the precursor's) of the last cycle, or of most of the last ones where they swing. One usually is after some dose, so a real film may be impure. Growth doesn't count as self-limited where a longer dose of the precursor, or of a co-reactant with Al or Zn, was found to raise the deposit steeply, to several layers. All four functionals put every checked deposition from a halide, a carbonyl or RuO4 too far uphill, by about half of its enthalpy's mean size, so a lack of growth, or etching, may be false even where they agree. This model missed our pass mark against published processes (70% of each outcome right, and temperatures within 50 K, better than guessing their median and 75% in order). So did an earlier version, whose cases guided its changes. It ran at its own doses, on flat faces, and is fitted to no case, but wasn't built blind to any. Growth counted, self-limited or not, at any temperature that the paper tried, unless one foreign solid stayed favoured. The figures are rev-vdW-DF2's. Its new cases are too few for a pass. Of 6 processes that grew the metal, it grew it in 3, but all of those are just old cases with one more dose. In 6 that grew an oxide or a nitride, it grew no metal, but nothing else either. For 7 precursors, its temperatures of decomposition were a mean 219 K from the published ones (42% of the absolute temperature; +162 K with its sign), or 120 K (23%; +40 K) if their carbon can become graphite, against 85 K for guessing their median. Many of the published ones are only upper bounds, and one is disputed. On the old cases, which are no test of the changes, it grew the metal in 19 of the 24 that did (RPBE in 4, and rev-vdW-DF2 in 2 if every adsorbate crowds every other), and wrongly in 3 of the 11 that didn't. It was off by 78 K (16%; +58 K) in 18 lowest reported temperatures of growth, against 47 K for guessing, and by 267 K (50%; +255 K) in 8 of decomposition, or 126 K (24%; +37 K) with graphite, against 86 K. Temperatures outside 50 to 650 °C count as those ends, and without graphite 9 of the 15 precursors didn't decompose below 650 °C. Most of the processes that grew the metal burn the ligands of Ru, Rh or Ir, and none confirms the model's growth from a chloride, or of a silicide or an aluminide. The model also missed our pass mark on published processes for Co, Cu, Ni, Pt, W and four nitrides, with no silicide or aluminide among them. They were listed beforehand, but the model was then changed after runs on closely related cycles, and a few weren't calculated. In rev-vdW-DF2 it grew the metal in 13 of 15 that did (7 if every adsorbate crowds every other, and 4 in RPBE), though two of those were only a Cu precursor's own decomposition. The count stayed at 13 until more of nitrogen's steps were added, which made it 14, but that came after these results had been seen, so the gain is no test. It grew the metal in just 2 of 12 more that had been set aside as poorer tests. It grew a conducting nitride in 2 of 10 that did, and only from 450 °C. Of 28 that gave an oxide, another nitride or nothing, it wrongly grew the conductor in 11 (4 with that crowding), and nothing in 14. With O₂ or O₃ as the only co-reactant, all 12 processes of Co, Cu, Ni and W really gave oxides, but it gave the metal in 7. It was off by a mean 122 K (23% of the absolute temperature; +89 K with its sign) in 11 lowest reported temperatures of growth, most of all on the nitrides, against 79 K for guessing their median. In 11 temperatures of decomposition, many only bounds and none on Cu or Ni, it was off by 264 K (51%; +264 K), or 135 K (26%; +84 K) with graphite, against 66 K. Those figures count as 650 °C the 2 that didn't grow below that, and the 7 that didn't decompose (1 with graphite)."], "members": [{"member": "Mo((CH3)3CN)2(N(CH3)2)2", "note": "No temperature can be given in RPBE. Any metal from the precursor by itself grows at this compound face's rates, though it would soon cover the face, so such growth may be false. The precursor's carbon has no sink in the model's main runs, so any that stays shuts the face, and limits the growth by assumption. A lack of deposition by the precursor alone, or a window's upper end, is therefore no sign that it's stable. In the other limit, if its carbon can also become graphite with no barrier, which may be too easy, the precursor alone first goes on depositing at 400 °C in rev-vdW-DF2. Only bare C atoms and chains become graphite, so any other fragments can jam the face, and delay that by over 100 K. Near or below the simulated amounts of N*, DFT's layers rebuild the face or react, so their saturation is unsure, and a real face may go on reacting.", "rev-vdW-DF2": 673.0, "r²SCAN+rVV10": 873.0, "optB88-vdW": 673.0}, {"member": "Mo(C6H6)2", "note": "No temperature can be given in RPBE. With shared crowding, 723 K. The precursor's carbon has no sink in the model's main runs, so any that stays shuts the face, and limits the growth by assumption. A lack of deposition by the precursor alone, or a window's upper end, is therefore no sign that it's stable. In the other limit, if its carbon can also become graphite with no barrier, which may be too easy, the precursor alone first goes on depositing at 475 °C in rev-vdW-DF2. Only bare C atoms and chains become graphite, so any other fragments can jam the face, and delay that by over 100 K.", "rev-vdW-DF2": 748.0, "r²SCAN+rVV10": 823.0, "optB88-vdW": 748.0}, {"member": "Mo(CO)6", "note": "No temperature can be given in RPBE. Any metal from the precursor by itself grows at this compound face's rates, though it would soon cover the face, so such growth may be false. The precursor's carbon has no sink in the model's main runs, so any that stays shuts the face, and limits the growth by assumption. A lack of deposition by the precursor alone, or a window's upper end, is therefore no sign that it's stable. Only bare C atoms and chains become graphite, so any other fragments can jam the face, and delay that by over 100 K.", "rev-vdW-DF2": 498.0, "r²SCAN+rVV10": 523.0, "optB88-vdW": 498.0}, {"member": "Mo(N(CH3)2)4", "note": "No temperature can be given in RPBE. Any metal from the precursor by itself grows at this compound face's rates, though it would soon cover the face, so such growth may be false. The precursor's carbon has no sink in the model's main runs, so any that stays shuts the face, and limits the growth by assumption. A lack of deposition by the precursor alone, or a window's upper end, is therefore no sign that it's stable. Only bare C atoms and chains become graphite, so any other fragments can jam the face, and delay that by over 100 K.", "rev-vdW-DF2": 498.0, "r²SCAN+rVV10": 523.0, "optB88-vdW": 473.0}, {"member": "MoH2Cp2", "note": "No temperature can be given in r²SCAN+rVV10. As the precursor lands, a ligand already lets go of much of its hold on the metal, so its binding includes that, and its first barriers aren't those of the whole molecule. Whether a search finds such a form is partly chance, and can make similar precursors' binding differ by over 2 eV. The precursor's carbon has no sink in the model's main runs, so any that stays shuts the face, and limits the growth by assumption. A lack of deposition by the precursor alone, or a window's upper end, is therefore no sign that it's stable. In the other limit, if its carbon can also become graphite with no barrier, which may be too easy, the precursor alone first goes on depositing at 575 °C in rev-vdW-DF2. Only bare C atoms and chains become graphite, so any other fragments can jam the face, and delay that by over 100 K.", "rev-vdW-DF2": 848.0, "optB88-vdW": 873.0, "RPBE": 823.0}], "agreement": {"all methods but RPBE": {"on_each_member's_sign": {"agree": 5, "disagree": 0}, "on_each_pair's_order": {"agree": 8, "disagree": 1, "too_close_to_tell": 1}}, "all methods": {"on_each_member's_sign": {"agree": 5, "disagree": 0}, "on_each_pair's_order": {"agree": 8, "disagree": 1, "too_close_to_tell": 1}}, "optB88-vdW against rev-vdW-DF2": {"on_each_member's_sign": {"agree": 5, "disagree": 0}, "on_each_pair's_order": {"agree": 9, "disagree": 0, "too_close_to_tell": 1}, "mean_difference": 0.0, "mean_absolute_difference_as_percent_of_the_mean_size": 1.5, "mean_absolute_difference_in_changes_between_members_as_percent_of_their_mean_size": 10.5}, "r²SCAN+rVV10 against rev-vdW-DF2": {"on_each_member's_sign": {"agree": 4, "disagree": 0}, "on_each_pair's_order": {"agree": 4, "disagree": 1, "too_close_to_tell": 1}, "mean_difference": 81.2, "mean_absolute_difference_as_percent_of_the_mean_size": 13.4, "mean_absolute_difference_in_changes_between_members_as_percent_of_their_mean_size": 62.2}}}, {"quantity": "the width of the film's window of self-limited growth up to 400 °C, in K (25 for each temperature in it)", "methods_and_checks": ["Our own mean-field simulations of thermal ALD on one face of the film, every 25 °C from 50 to 650 °C, with rate constants from plane-wave DFT: rev-vdW-DF2's structures and vibrations, and each functional's single points. Doses are 10 Pa of the precursor for 2 s and 100 Pa of each co-reactant for 10 s. optB88-vdW is close kin to rev-vdW-DF2, and RPBE has no dispersion, which can give a molecule a false barrier to landing. The model has only the film's own surface and buries free carbon only where a quantity says so, so it can miss the decomposition that ends a real window. It assumes that by-products never return, so that an uphill cycle can run, that a dose of Si or B limits itself, and that just one layer of a compound film can react in a cycle, and mixes freely. It also assumes that H and a co-reactant's own species don't crowd the precursor's, though in DFT's layers they do. Many windows rest on that, so a note gives rev-vdW-DF2's value with shared crowding where it differs. Each cycle has its own list of steps, whose choice can change a carbon-bearing precursor's growth hundreds of times, and decide whether there is any. A full layer can jam, since a step's products need their whole size in it, which can give a false lack of growth. Growth can be very sensitive to those sizes: making one residue 7% smaller cut one cycle's a hundredfold, and giving fragments that differ only in H their own sizes, in place of one, moved some onsets by over 200 K, in several functionals alike. Growth counts as the film's where it's near its composition, the precursor doesn't go on depositing with its residues, and no one foreign solid stays favoured, with over one atom a nm² of its foreign elements on the face, through all the doses (in unlimited growth, the precursor's) of the last cycle, or of most of the last ones where they swing. One usually is after some dose, so a real film may be impure. Growth doesn't count as self-limited where a longer dose of the precursor, or of a co-reactant with Al or Zn, was found to raise the deposit steeply, to several layers. All four functionals put every checked deposition from a halide, a carbonyl or RuO4 too far uphill, by about half of its enthalpy's mean size, so a lack of growth, or etching, may be false even where they agree. This model missed our pass mark against published processes (70% of each outcome right, and temperatures within 50 K, better than guessing their median and 75% in order). So did an earlier version, whose cases guided its changes. It ran at its own doses, on flat faces, and is fitted to no case, but wasn't built blind to any. Growth counted, self-limited or not, at any temperature that the paper tried, unless one foreign solid stayed favoured. The figures are rev-vdW-DF2's. Its new cases are too few for a pass. Of 6 processes that grew the metal, it grew it in 3, but all of those are just old cases with one more dose. In 6 that grew an oxide or a nitride, it grew no metal, but nothing else either. For 7 precursors, its temperatures of decomposition were a mean 219 K from the published ones (42% of the absolute temperature; +162 K with its sign), or 120 K (23%; +40 K) if their carbon can become graphite, against 85 K for guessing their median. Many of the published ones are only upper bounds, and one is disputed. On the old cases, which are no test of the changes, it grew the metal in 19 of the 24 that did (RPBE in 4, and rev-vdW-DF2 in 2 if every adsorbate crowds every other), and wrongly in 3 of the 11 that didn't. It was off by 78 K (16%; +58 K) in 18 lowest reported temperatures of growth, against 47 K for guessing, and by 267 K (50%; +255 K) in 8 of decomposition, or 126 K (24%; +37 K) with graphite, against 86 K. Temperatures outside 50 to 650 °C count as those ends, and without graphite 9 of the 15 precursors didn't decompose below 650 °C. Most of the processes that grew the metal burn the ligands of Ru, Rh or Ir, and none confirms the model's growth from a chloride, or of a silicide or an aluminide. The model also missed our pass mark on published processes for Co, Cu, Ni, Pt, W and four nitrides, with no silicide or aluminide among them. They were listed beforehand, but the model was then changed after runs on closely related cycles, and a few weren't calculated. In rev-vdW-DF2 it grew the metal in 13 of 15 that did (7 if every adsorbate crowds every other, and 4 in RPBE), though two of those were only a Cu precursor's own decomposition. The count stayed at 13 until more of nitrogen's steps were added, which made it 14, but that came after these results had been seen, so the gain is no test. It grew the metal in just 2 of 12 more that had been set aside as poorer tests. It grew a conducting nitride in 2 of 10 that did, and only from 450 °C. Of 28 that gave an oxide, another nitride or nothing, it wrongly grew the conductor in 11 (4 with that crowding), and nothing in 14. With O₂ or O₃ as the only co-reactant, all 12 processes of Co, Cu, Ni and W really gave oxides, but it gave the metal in 7. It was off by a mean 122 K (23% of the absolute temperature; +89 K with its sign) in 11 lowest reported temperatures of growth, most of all on the nitrides, against 79 K for guessing their median. In 11 temperatures of decomposition, many only bounds and none on Cu or Ni, it was off by 264 K (51%; +264 K), or 135 K (26%; +84 K) with graphite, against 66 K. Those figures count as 650 °C the 2 that didn't grow below that, and the 7 that didn't decompose (1 with graphite)."], "members": [{"member": "Mo((CH3)3CN)2(N(CH3)2)2", "note": "Any metal from the precursor by itself grows at this compound face's rates, though it would soon cover the face, so such growth may be false. The precursor's carbon has no sink in the model's main runs, so any that stays shuts the face, and limits the growth by assumption. A lack of deposition by the precursor alone, or a window's upper end, is therefore no sign that it's stable. In the other limit, if its carbon can also become graphite with no barrier, which may be too easy, the precursor alone first goes on depositing at 400 °C in rev-vdW-DF2. Only bare C atoms and chains become graphite, so any other fragments can jam the face, and delay that by over 100 K. Near or below the simulated amounts of N*, DFT's layers rebuild the face or react, so their saturation is unsure, and a real face may go on reacting.", "rev-vdW-DF2": 0.0, "r²SCAN+rVV10": 0.0, "optB88-vdW": 0.0, "RPBE": 0.0}, {"member": "Mo(C6H6)2", "note": "The precursor's carbon has no sink in the model's main runs, so any that stays shuts the face, and limits the growth by assumption. A lack of deposition by the precursor alone, or a window's upper end, is therefore no sign that it's stable. In the other limit, if its carbon can also become graphite with no barrier, which may be too easy, the precursor alone first goes on depositing at 475 °C in rev-vdW-DF2. Only bare C atoms and chains become graphite, so any other fragments can jam the face, and delay that by over 100 K.", "rev-vdW-DF2": 0.0, "r²SCAN+rVV10": 0.0, "optB88-vdW": 0.0, "RPBE": 0.0}, {"member": "Mo(CO)6", "note": "Any metal from the precursor by itself grows at this compound face's rates, though it would soon cover the face, so such growth may be false. The precursor's carbon has no sink in the model's main runs, so any that stays shuts the face, and limits the growth by assumption. A lack of deposition by the precursor alone, or a window's upper end, is therefore no sign that it's stable. Only bare C atoms and chains become graphite, so any other fragments can jam the face, and delay that by over 100 K. Growth counts as self-limited at 400 °C in r²SCAN+rVV10, though it's unlimited at a lower temperature. Only thresholds tell the two apart, so it may still rise in step with the dose. In rev-vdW-DF2 at 400 °C a dose converts or removes nearly all of the main solid in the one layer within reach, so with a deeper reach it might go on.", "rev-vdW-DF2": 0.0, "r²SCAN+rVV10": 0.0, "optB88-vdW": 0.0, "RPBE": 0.0}, {"member": "Mo(N(CH3)2)4", "note": "Any metal from the precursor by itself grows at this compound face's rates, though it would soon cover the face, so such growth may be false. The precursor's carbon has no sink in the model's main runs, so any that stays shuts the face, and limits the growth by assumption. A lack of deposition by the precursor alone, or a window's upper end, is therefore no sign that it's stable. Only bare C atoms and chains become graphite, so any other fragments can jam the face, and delay that by over 100 K. Growth counts as self-limited at 375 °C in r²SCAN+rVV10, though it's unlimited at a lower temperature. Only thresholds tell the two apart, so it may still rise in step with the dose.", "rev-vdW-DF2": 0.0, "r²SCAN+rVV10": 0.0, "optB88-vdW": 0.0, "RPBE": 0.0}, {"member": "Mo(PF3)6", "rev-vdW-DF2": 0.0, "r²SCAN+rVV10": 0.0, "optB88-vdW": 0.0, "RPBE": 0.0}, {"member": "MoBr4", "note": "With shared crowding, 50 K. Any metal from the precursor by itself grows at this compound face's rates, though it would soon cover the face, so such growth may be false. That rate is an upper bound, and the pressure can be several powers of ten off, so any etching, onset or end of growth there is unsure. Such swings need the model's uniform layer, and may not be real. In rev-vdW-DF2 at 375 to 400 °C a dose converts or removes nearly all of the main solid in the one layer within reach, so with a deeper reach it might go on."}, {"member": "MoCl4", "note": "That rate is an upper bound, and the pressure can be several powers of ten off, so any etching, onset or end of growth there is unsure."}, {"member": "MoCl5", "note": "At 375 °C rev-vdW-DF2 favours solid MoCl2 after MoCl5, by 0.45 eV an atom. The model keeps such atoms on top, for another dose to remove, so a real film may be less pure, or that solid. MoCl4 leaves as fast as its vapour pressure in the model allows at 50 to 75 °C in optB88-vdW. That rate is an upper bound, and the pressure can be several powers of ten off, so any etching, onset or end of growth there is unsure. Up to 400 °C the film is etched as MoCl4 in only some functionals (375 to 400 °C in RPBE), so that may be their error. In rev-vdW-DF2 at 100 to 400 °C a dose converts or removes nearly all of the main solid in the one layer within reach, so with a deeper reach it might go on.", "rev-vdW-DF2": 100.0, "r²SCAN+rVV10": 0.0, "RPBE": 0.0}, {"member": "MoF5", "note": "Any metal from the precursor by itself grows at this compound face's rates, though it would soon cover the face, so such growth may be false. That rate is an upper bound, and the pressure can be several powers of ten off, so any etching, onset or end of growth there is unsure."}, {"member": "MoF6", "note": "The model keeps such atoms on top, for another dose to remove, so a real film may be less pure, or that solid. That rate is an upper bound, and the pressure can be several powers of ten off, so any etching, onset or end of growth there is unsure. In rev-vdW-DF2 at 100 to 400 °C a dose converts or removes nearly all of the main solid in the one layer within reach, so with a deeper reach it might go on. Near or below the simulated amounts of F*, DFT's layers rebuild the face or react, so their saturation is unsure, and a real face may go on reacting."}, {"member": "MoH2Cp2", "note": "As the precursor lands, a ligand already lets go of much of its hold on the metal, so its binding includes that, and its first barriers aren't those of the whole molecule. Whether a search finds such a form is partly chance, and can make similar precursors' binding differ by over 2 eV. The precursor's carbon has no sink in the model's main runs, so any that stays shuts the face, and limits the growth by assumption. A lack of deposition by the precursor alone, or a window's upper end, is therefore no sign that it's stable. In the other limit, if its carbon can also become graphite with no barrier, which may be too easy, the precursor alone first goes on depositing at 575 °C in rev-vdW-DF2. Only bare C atoms and chains become graphite, so any other fragments can jam the face, and delay that by over 100 K.", "rev-vdW-DF2": 0.0, "r²SCAN+rVV10": 0.0, "optB88-vdW": 0.0, "RPBE": 0.0}, {"member": "MoI4", "note": "With shared crowding, 0 K. Any metal from the precursor by itself grows at this compound face's rates, though it would soon cover the face, so such growth may be false. MoI3 leaves as fast as its vapour pressure in the model allows at 400 to 475 °C in rev-vdW-DF2; 425 to 575 °C in r²SCAN+rVV10; 425 to 500 °C in optB88-vdW. That rate is an upper bound, and the pressure can be several powers of ten off, so any etching, onset or end of growth there is unsure. In rev-vdW-DF2 MoI4's dose is over 10,000 times its vapour pressure at 50 to 75 °C, so it would probably just condense there. The model doesn't let it, so any growth there may be false.", "r²SCAN+rVV10": 0.0}, {"member": "MoO2Br2", "note": "MoO2Br or SiO leaves as fast as its vapour pressure in the model allows at 550 to 650 °C in rev-vdW-DF2; 500 and 550 to 650 °C in optB88-vdW; 425 to 550 °C in RPBE. That rate is an upper bound, and the pressure can be several powers of ten off, so any etching, onset or end of growth there is unsure.", "rev-vdW-DF2": 0.0, "r²SCAN+rVV10": 0.0, "optB88-vdW": 0.0, "RPBE": 0.0}, {"member": "MoO2Cl2", "note": "SiO leaves as fast as its vapour pressure in the model allows at 550 to 650 °C in rev-vdW-DF2; 550 to 650 °C in optB88-vdW; 425 to 550 °C in RPBE. That rate is an upper bound, and the pressure can be several powers of ten off, so any etching, onset or end of growth there is unsure.", "rev-vdW-DF2": 0.0, "r²SCAN+rVV10": 0.0, "optB88-vdW": 0.0, "RPBE": 0.0}, {"member": "MoOCl4", "note": "MoOCl3 or SiO leaves as fast as its vapour pressure in the model allows at 550 to 650 °C in rev-vdW-DF2; 50 and 550 to 650 °C in optB88-vdW; 425 to 525 °C in RPBE. That rate is an upper bound, and the pressure can be several powers of ten off, so any etching, onset or end of growth there is unsure.", "rev-vdW-DF2": 0.0, "r²SCAN+rVV10": 0.0, "optB88-vdW": 0.0, "RPBE": 0.0}]}]}